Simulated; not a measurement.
{"property": "nucleation of a metal on a surface: a small cluster", "metal": "Ti", "atoms": 2, "substrate": "4H-SiC(0001), with one H on each top Si atom", "series": ["Ti clusters on 4H-SiC(0001), with one H on each top Si atom, by the number of atoms", "Clusters of 2 atoms on 4H-SiC(0001), with one H on each top Si atom, by the metal", "Clusters of 2 Ti atoms, by the substrate"], "slab": "The slab was cut from the bulk crystal, with 4 bilayers and an H-capped back. The lowest bilayer and its H are held. Its cell has 120 atoms. It ends on a hexagonally stacked bilayer, which is one of this polytype's two sorts of terrace.", "method": "Plane-wave PAW DFT, with a dipole correction, a 2×2 k-mesh and 0.03 eV of Gaussian smearing, from which the energies are extrapolated to none. r²SCAN+rVV10 (cutoff 510 eV) chose the structures. PBEsol (510 eV) and rev-vdW-DF2 (510 eV) relaxed those again wherever they give a value, with no wider search. All are on r²SCAN+rVV10's lattice. HSE06+D3(BJ) (510 eV) gives single points on r²SCAN+rVV10's structures. In the DFT code each final energy had a search for lower electronic states with collinear spins, which doesn't try every magnetic order. There is no spin–orbit, zero-point or thermal term, and no vibrations were calculated. The free atom is in each method's lowest state, which needn't be the real atom's.", "search": "The learned potentials PET-MAD-S v1.6.0 and PET-OMat-S v1.0.0 (with D3) and a third one relaxed 486 random, grown and altered starts, some of them as deep as the lone adatom, and any that split or came within 4.3 Å of its periodic image was dropped. r²SCAN+rVV10 at 450 eV on a 1×1 k-mesh shifted off Γ began to relax 15 of their low structures, and went on with 2, of which 1 had the full settings. A potential also chose some of the relaxations' steps, but every structure here ends on DFT's own forces (at most 0.06 eV/Å, or 0.08 in the other relaxed methods). The lone adatom was relaxed from a structure that another search had found.", "definitions": "On the learned potentials most of this metal's clusters break bonds of this surface, so flat and heaped ones aren't compared. The energies are of the lowest structure that was met by relaxing clusters onto the surface, and include any reaction, so the binding against free atoms is only a lower bound. A positive binding is a gain.", "known_errors": "This method missed our own marks against measurements. In r²SCAN+rVV10, dimers' binding on metals had a median error of 47% (0.09 eV; always guessing the measured median gives 34%), too strong in 6 of 14, with the right sign in 10 of 11 changes over 0.1 eV. Lone atoms' binding, nearly all on metals, had a median error of 26% (0.53 eV; always guessing the measured median gives 15%), too strong in 21 of 26, with the right sign in 48 of 62 changes over 0.1 eV. Whether the flat cluster of six is the lower gave the observed wetting in 50 of 59 pairs, and wrongly said 'wets' in 9 and 'does not wet' in 0, while guessing that metals alone are wetted gets 50. No nitride, silica or passivated face was among these. A search of twice the effort from another seed, on 5 random pairs of this sort, ended over 0.1 eV lower for 3 of 10 structures and as much higher for 1 (by at most 0.6 eV, or 4% of that one's binding against free atoms).", "doubts": ["Some of these results are doubtful; see the notes after them."], "energies_eV": {"binding per atom, against lone adatoms": {"r²SCAN+rVV10": 0.98, "PBEsol": 1.33, "rev-vdW-DF2": 1.18, "HSE06+D3(BJ)": 0.91}, "energy per atom over the bulk metal": {"r²SCAN+rVV10": 1.86, "PBEsol": 1.76, "rev-vdW-DF2": 1.89}, "binding per atom, against free atoms": {"r²SCAN+rVV10": 3.02, "PBEsol": 4.06, "rev-vdW-DF2": 3.5, "HSE06+D3(BJ)": 3.12}}, "agreement_on_the_sign": {"binding per atom, against lone adatoms": "all 4 methods agree"}, "structures_in_r²SCAN+rVV10": {"surface_cell_ang": [[10.65, 0.0], [-5.33, 9.22]], "lowest": {"shape": "a line", "distances_between_neighbours_ang": [2.46], "each_atom's_nearest_in_the_slab_ang": ["H 1.83, H 1.97, H 2.09, Si 2.49, Si 2.51, C 2.56, Si 2.85", "H 1.83, H 1.89, H 1.93, Si 2.51, C 2.57, Si 2.67"], "heights_over_the_clean_slab's_highest_atom_but_H_ang": [1.93, 1.95], "slab_bonds_parted": {"H–Si": 2}, "largest_move_of_a_slab_atom_but_H_ang": 0.15, "bader_charge_e": 2.41, "atoms'_Hirshfeld_moments_muB": [1.2, -1.2], "moment_of_the_cell_muB": 0.0, "highest_filled_and_lowest_empty_level_on_the_mesh_from_the_vacuum_eV": [-3.87, -3.11], "binding_within_the_cluster_lifted_off_and_frozen_eV": 1.46, "binding_of_that_frozen_cluster_to_the_slab_eV": 4.58, "distance_to_its_periodic_image_ang": 8.6, "atoms_from_its_middle_ang": ["Ti 1.07 -0.61 -0.01", "Ti -1.07 0.61 0.01"], "nearest_slab_atoms_ang": ["H 0.58 1.02 0.67", "H -0.49 -0.76 1.19", "H -0.69 2.44 -0.46", "H 2.08 -2.39 -0.43", "H -3.14 0.64 -0.43", "Si 2.18 0.73 -1.79", "Si -0.51 -0.86 -1.94", "C 1.28 -0.84 -2.56", "C -1.41 0.73 -2.53", "Si -0.48 2.27 -1.99", "Si 2.15 -2.37 -1.98", "Si -3.19 0.70 -1.98"]}}, "states_in_HSE06+D3(BJ)": {"lowest": {"moment_of_the_cell_muB": 0.0, "highest_filled_and_lowest_empty_level_on_the_mesh_from_the_vacuum_eV": [-4.35, -2.91]}, "clean slab": {"band_edges_from_the_vacuum_on_a_3x3_mesh_through_Gamma_eV": [-6.5, -3.08]}}, "lone_adatom": {"binding_against_the_free_atom_eV": {"r²SCAN+rVV10": 2.04, "PBEsol": 2.74, "rev-vdW-DF2": 2.31, "HSE06+D3(BJ)": 2.21}, "in_r²SCAN+rVV10": {"each_atom's_nearest_in_the_slab_ang": ["H 1.76, H 1.95, H 1.96, Si 2.51, C 2.59, Si 2.76, Si 2.76"], "heights_over_the_clean_slab's_highest_atom_but_H_ang": [1.98], "slab_bonds_parted": {"H–Si": 3}, "largest_move_of_a_slab_atom_but_H_ang": 0.13, "bader_charge_e": 1.32, "atoms'_Hirshfeld_moments_muB": [1.6], "moment_of_the_cell_muB": 2.0, "highest_filled_and_lowest_empty_level_on_the_mesh_from_the_vacuum_eV": [-5.12, -3.88]}}, "free_atom's_unpaired_electrons": {"r²SCAN+rVV10": 4.0, "PBEsol": 4.0, "rev-vdW-DF2": 3.5, "HSE06+D3(BJ)": 2.0}, "bulk_metal_cohesive_energy_eV": {"r²SCAN+rVV10": 4.88, "PBEsol": 5.82, "rev-vdW-DF2": 5.38}, "clean_slab_in_r²SCAN+rVV10": {"band_edges_from_the_vacuum_on_a_3x3_mesh_through_Gamma_eV": [-6.13, -3.29]}, "notes_on_the_results": {"doubts": ["On the learned potentials, bonds of the slab parted under 100% of the clusters of four that were let down on it. Such structures are many, so a lower one may well have been missed, for the lone adatom too."]}, "run_times": ["relaxations with a learned potential, and not DFT, 3 runs (121 to 122 atoms): 4 to 11 s each on one shared H100.", "search for a cluster's structures on the learned potential PET-MAD-S v1.6.0, 2 runs (121 to 122 atoms): 428 to 1,366 s each on 8 vCPUs (AMD EPYC).", "search for a cluster's structures on the learned potential PET-OMat-S v1.0.0, 2 runs (121 to 122 atoms): 180 to 802 s each on 8 vCPUs (AMD EPYC, Intel Xeon).", "r²SCAN+rVV10 points of a first look at a cluster, in the DFT code, 12 runs (121 to 122 atoms): 152 to 1,172 s each on 8 vCPUs (AMD EPYC 9755, Intel Xeon).", "r²SCAN+rVV10 points of a first look at a cluster (first steps chosen on PET-MAD-S v1.6.0, corrected to them), in the DFT code, 2 runs (121 to 122 atoms): 176 to 508 s each on 8 vCPUs (AMD EPYC 9755, Intel Xeon).", "r²SCAN+rVV10 points of a first look at a cluster (first steps chosen on PET-OMat-S v1.0.0, corrected to them), in the DFT code, 2 runs (121 to 122 atoms): 263 to 510 s each on 8 vCPUs (AMD EPYC 9755).", "r²SCAN+rVV10 points that relax a cluster, in the DFT code, 5 runs (121 to 122 atoms): 232 to 1,066 s each on 8 vCPUs (AMD EPYC 9755).", "r²SCAN+rVV10 points that relax a cluster (first steps chosen on PET-MAD-S v1.6.0, corrected to them), in the DFT code, 2 runs (121 to 122 atoms): 90 to 134 s each on 8 vCPUs (AMD EPYC 9755).", "r²SCAN+rVV10 points that relax a cluster, with the search for lower states, in the DFT code (122 atoms): 442 s on 16 vCPUs (Intel Xeon).", "search for a cluster's structures at the lone adatom's depth, on the learned potential PET-MAD-S v1.6.0, 2 runs (122 atoms): 112 to 173 s each on 16 vCPUs (AMD EPYC, Intel Xeon).", "search for a cluster's structures at the lone adatom's depth, on the learned potential PET-OMat-S v1.0.0, 2 runs (122 atoms): 86 to 113 s each on 16 vCPUs (AMD EPYC).", "r²SCAN+rVV10 points of a first look at a cluster (first steps chosen on PET-MAD-S v1.6.0, corrected to them), in the DFT code, 4 runs (122 atoms): 23 to 35 s each on one H100.", "r²SCAN+rVV10 points of a first look at a cluster (first steps chosen on PET-OMat-S v1.0.0, corrected to them), in the DFT code, 3 runs (122 atoms): 18 to 26 s each on one H100.", "PBEsol points that relax a cluster, with the search for lower states, in the DFT code (122 atoms): 349 s on 16 vCPUs (Intel Xeon).", "rev-vdW-DF2 points that relax a cluster, with the search for lower states, in the DFT code (122 atoms): 566 s on 16 vCPUs (AMD EPYC).", "HSE06+D3(BJ) single point of a cluster on its slab, with the search for lower states, in the DFT code, 2 runs (121 to 122 atoms): 731 to 1,356 s each on 32 vCPUs (AMD EPYC 9755, Intel Xeon).", "r²SCAN+rVV10 single points of a cluster lifted off its slab, with the search for lower states, in the DFT code (2 atoms): 176 s on 8 vCPUs (AMD EPYC 9755).", "r²SCAN+rVV10 relaxation of a clean slab (120 atoms): 79 s on 16 vCPUs (AMD EPYC).", "test of whether clusters break a slab's bonds, on the learned potential PET-MAD-S v1.6.0 (124 atoms): 346 s on 4 vCPUs (AMD EPYC).", "test of whether clusters break a slab's bonds, on the learned potential PET-OMat-S v1.0.0 (124 atoms): 172 s on 4 vCPUs (Intel Xeon).", "drawing of a cluster's random starts, 5 runs (121 to 123 atoms): 3 to 4 s each on 4 vCPUs (AMD EPYC).", "r²SCAN+rVV10 points that relax a cluster, with the search for lower states (first steps chosen on PET-MAD-S v1.6.0, corrected to them), in the DFT code (121 atoms): 278 s on 16 vCPUs (AMD EPYC).", "PBEsol relaxation of a clean slab, 2 runs (120 atoms): 12 to 90 s each on 16 vCPUs (AMD EPYC).", "PBEsol points that relax a cluster, with the search for lower states (first steps chosen on PET-MAD-S v1.6.0, corrected to them), in the DFT code (121 atoms): 301 s on 16 vCPUs (Intel Xeon).", "rev-vdW-DF2 relaxation of a clean slab, 2 runs (120 atoms): 23 to 136 s each on 16 vCPUs (AMD EPYC).", "rev-vdW-DF2 points that relax a cluster, with the search for lower states (first steps chosen on PET-MAD-S v1.6.0, corrected to them), in the DFT code (121 atoms): 223 s on 16 vCPUs (Intel Xeon 6975P-C).", "r²SCAN+rVV10 points that relax a cluster, with the search for lower states, in the DFT code (121 atoms): 27 s on one H100.", "PBEsol points that relax a cluster, with the search for lower states, in the DFT code (121 atoms): 26 s on one H100.", "rev-vdW-DF2 points that relax a cluster, with the search for lower states, in the DFT code (121 atoms): 34 s on one H100.", "HSE06+D3(BJ) single point of a cluster on its slab, with the search for lower states, in the DFT code (121 atoms): 45 s on one H100.", "r²SCAN+rVV10 single point of a clean slab, with the search for lower states, in the DFT code (120 atoms): 78 s on 16 vCPUs (AMD EPYC).", "r²SCAN+rVV10 states of a free atom in the DFT code (1 atoms): 75 s on 8 vCPUs (AMD EPYC).", "r²SCAN+rVV10 relaxation of a bulk metal in the DFT code (2 atoms): 17 s on 8 vCPUs (AMD EPYC).", "r²SCAN+rVV10 single point of a clean slab, for its band edges, in the DFT code (120 atoms): 10 s on one H200.", "PBEsol single point of a clean slab, with the search for lower states, in the DFT code (120 atoms): 57 s on 16 vCPUs (AMD EPYC).", "PBEsol states of a free atom in the DFT code (1 atoms): 69 s on 8 vCPUs (AMD EPYC).", "PBEsol relaxation of a bulk metal in the DFT code (2 atoms): 9 s on 8 vCPUs (AMD EPYC).", "rev-vdW-DF2 single point of a clean slab, with the search for lower states, in the DFT code (120 atoms): 67 s on 16 vCPUs (AMD EPYC).", "rev-vdW-DF2 states of a free atom in the DFT code (1 atoms): 124 s on 8 vCPUs (AMD EPYC).", "rev-vdW-DF2 relaxation of a bulk metal in the DFT code (2 atoms): 12 s on 8 vCPUs (AMD EPYC).", "HSE06+D3(BJ) single point of a clean slab, with the search for lower states, in the DFT code (120 atoms): 38 s on one H200.", "HSE06+D3(BJ) states of a free atom in the DFT code (1 atoms): 41 s on 8 vCPUs (AMD EPYC).", "HSE06+D3(BJ) single point of a clean slab, for its band edges, in the DFT code (120 atoms): 13 s on one H200."]}